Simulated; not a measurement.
{"series": "Wet etching by HF₂⁻, with 3 further water molecules: Ge–OH, with H or SiH₃ on the centre", "what_changes": "the number of SiH₃ groups on the centre", "about": "These values are gathered from the members' own records, and the series may have further members that aren't given here. A pair of members is compared in the methods that have both. The methods disagree on it if two put it in opposite orders, each by more than any stated margin, and it's otherwise too close to tell if one is within that margin. Signs are counted likewise. A percentage is null where the mean size is within the margin. Agreement between methods doesn't show that they're right.", "quantities": [{"quantity": "the free-energy barrier at 25 °C, in kJ/mol, as the largest rise from the separate reactants, their complex or an intermediate", "methods_and_checks": ["Each cluster is a free molecule, whose name gives the bond that breaks after a dash, or as atoms 1 and 2 of its SMILES, and one step's rate isn't a film's etch rate. The functionals' values are def2-TZVPD single points by PySCF 2.15.1, in SMD water unless another continuum is named, on B3LYP-D4's structures, which a learned potential proposed, and with B3LYP-D4's vibrations. Any CCSD(T) is Psi4 1.11's DLPNO, with MP2's correction to the basis limit and ωB97M-V's solvation. The separate reactants are the cluster alone, and the etchant with its waters, each at 1 mol/L but for water, which is pure. Every method's barrier is along the path whose top is the lowest found by ωB97M-V, though it may start from a minimum beside that path, and every method's highest free energy is on that same path, which needn't be the lowest by the other methods. These calculations missed their check against measurements. ωB97M-V's barriers are 13 kJ/mol (17%) off on average for molecules in water, and order 49 of 53 clearly different pairs rightly, but its differences are about as far off as the measured ones are large. Against films' etch rates it's 27 kJ/mol (30%) off for Si, Ge and their compounds, and 44 (54%) too low for metals' oxides. It orders only 24 of 35 clear pairs of films rightly, and wrongly makes nitride faster than silica in dilute HF, and Ge slower than Si in H₂O₂."], "members": [{"member": "GeH₃–OH", "note": "Associative. Its record lists a doubt.", "ωB97M-V": 65.6, "PBE0-D3(BJ)": 63.5, "r²SCAN-D4": 62.0, "LC-ωPBE-D3(BJ)": 66.1, "CCSD(T)": 70.3, "ωB97M-V in C-PCM": 68.9}, {"member": "GeH₂(SiH₃)–OH", "note": "Associative.", "ωB97M-V": 60.0, "PBE0-D3(BJ)": 56.6, "r²SCAN-D4": 52.5, "LC-ωPBE-D3(BJ)": 62.3, "CCSD(T)": 78.0, "ωB97M-V in C-PCM": 64.7}, {"member": "GeH(SiH₃)₂–OH", "note": "Associative.", "ωB97M-V": 53.6, "PBE0-D3(BJ)": 56.1, "r²SCAN-D4": 52.8, "LC-ωPBE-D3(BJ)": 55.0, "ωB97M-V in C-PCM": 56.5}, {"member": "Ge(SiH₃)₃–OH", "note": "Associative.", "ωB97M-V": 55.9, "PBE0-D3(BJ)": 58.7, "r²SCAN-D4": 47.3, "LC-ωPBE-D3(BJ)": 57.0, "ωB97M-V in C-PCM": 57.2}], "agreement": {"margin": 4.0, "all methods": {"on_each_member's_sign": {"agree": 4, "disagree": 0}, "on_each_pair's_order": {"agree": 2, "disagree": 1, "too_close_to_tell": 3}}, "PBE0-D3(BJ) against ωB97M-V": {"on_each_member's_sign": {"agree": 4, "disagree": 0}, "on_each_pair's_order": {"agree": 3, "disagree": 0, "too_close_to_tell": 3}, "mean_difference": -0.05, "mean_absolute_difference_as_percent_of_the_mean_size": 4.6, "mean_absolute_difference_in_changes_between_members_as_percent_of_their_mean_size": 57.9}, "r²SCAN-D4 against ωB97M-V": {"on_each_member's_sign": {"agree": 4, "disagree": 0}, "on_each_pair's_order": {"agree": 4, "disagree": 0, "too_close_to_tell": 2}, "mean_difference": -5.12, "mean_absolute_difference_as_percent_of_the_mean_size": 8.7, "mean_absolute_difference_in_changes_between_members_as_percent_of_their_mean_size": 68.1}, "LC-ωPBE-D3(BJ) against ωB97M-V": {"on_each_member's_sign": {"agree": 4, "disagree": 0}, "on_each_pair's_order": {"agree": 4, "disagree": 0, "too_close_to_tell": 2}, "mean_difference": 1.32, "mean_absolute_difference_as_percent_of_the_mean_size": 2.3, "mean_absolute_difference_in_changes_between_members_as_percent_of_their_mean_size": 14.2}, "ωB97M-V in C-PCM against ωB97M-V": {"on_each_member's_sign": {"agree": 4, "disagree": 0}, "on_each_pair's_order": {"agree": 5, "disagree": 0, "too_close_to_tell": 1}, "mean_difference": 3.05, "mean_absolute_difference_as_percent_of_the_mean_size": 5.2, "mean_absolute_difference_in_changes_between_members_as_percent_of_their_mean_size": 26.4}, "CCSD(T) against ωB97M-V": {"on_each_member's_sign": {"agree": 2, "disagree": 0}, "on_each_pair's_order": {"agree": 0, "disagree": 1}, "mean_difference": 11.4, "mean_absolute_difference_as_percent_of_the_mean_size": 18.1, "mean_absolute_difference_in_changes_between_members_as_percent_of_their_mean_size": 237.5}}}, {"quantity": "the path's highest free energy above the separate reactants at 25 °C, in kJ/mol", "methods_and_checks": ["Each cluster is a free molecule, whose name gives the bond that breaks after a dash, or as atoms 1 and 2 of its SMILES, and one step's rate isn't a film's etch rate. The functionals' values are def2-TZVPD single points by PySCF 2.15.1, in SMD water unless another continuum is named, on B3LYP-D4's structures, which a learned potential proposed, and with B3LYP-D4's vibrations. Any CCSD(T) is Psi4 1.11's DLPNO, with MP2's correction to the basis limit and ωB97M-V's solvation. The separate reactants are the cluster alone, and the etchant with its waters, each at 1 mol/L but for water, which is pure. Every method's barrier is along the path whose top is the lowest found by ωB97M-V, though it may start from a minimum beside that path, and every method's highest free energy is on that same path, which needn't be the lowest by the other methods. These calculations missed their check against measurements. ωB97M-V's barriers are 13 kJ/mol (17%) off on average for molecules in water, and order 49 of 53 clearly different pairs rightly, but its differences are about as far off as the measured ones are large. Against films' etch rates it's 27 kJ/mol (30%) off for Si, Ge and their compounds, and 44 (54%) too low for metals' oxides. It orders only 24 of 35 clear pairs of films rightly, and wrongly makes nitride faster than silica in dilute HF, and Ge slower than Si in H₂O₂."], "members": [{"member": "GeH₃–OH", "ωB97M-V": 65.6, "PBE0-D3(BJ)": 63.5, "r²SCAN-D4": 62.0, "LC-ωPBE-D3(BJ)": 66.1, "CCSD(T)": 70.3, "ωB97M-V in C-PCM": 68.9}, {"member": "GeH₂(SiH₃)–OH", "ωB97M-V": 60.0, "PBE0-D3(BJ)": 56.6, "r²SCAN-D4": 52.5, "LC-ωPBE-D3(BJ)": 62.3, "CCSD(T)": 78.0, "ωB97M-V in C-PCM": 64.7}, {"member": "GeH(SiH₃)₂–OH", "ωB97M-V": 53.6, "PBE0-D3(BJ)": 56.1, "r²SCAN-D4": 52.8, "LC-ωPBE-D3(BJ)": 55.0, "ωB97M-V in C-PCM": 56.5}, {"member": "Ge(SiH₃)₃–OH", "ωB97M-V": 55.9, "PBE0-D3(BJ)": 58.7, "r²SCAN-D4": 47.3, "LC-ωPBE-D3(BJ)": 57.0, "ωB97M-V in C-PCM": 57.2}], "agreement": {"margin": 4.0, "all methods": {"on_each_member's_sign": {"agree": 4, "disagree": 0}, "on_each_pair's_order": {"agree": 2, "disagree": 1, "too_close_to_tell": 3}}, "PBE0-D3(BJ) against ωB97M-V": {"on_each_member's_sign": {"agree": 4, "disagree": 0}, "on_each_pair's_order": {"agree": 3, "disagree": 0, "too_close_to_tell": 3}, "mean_difference": -0.05, "mean_absolute_difference_as_percent_of_the_mean_size": 4.6, "mean_absolute_difference_in_changes_between_members_as_percent_of_their_mean_size": 57.9}, "r²SCAN-D4 against ωB97M-V": {"on_each_member's_sign": {"agree": 4, "disagree": 0}, "on_each_pair's_order": {"agree": 4, "disagree": 0, "too_close_to_tell": 2}, "mean_difference": -5.12, "mean_absolute_difference_as_percent_of_the_mean_size": 8.7, "mean_absolute_difference_in_changes_between_members_as_percent_of_their_mean_size": 68.1}, "LC-ωPBE-D3(BJ) against ωB97M-V": {"on_each_member's_sign": {"agree": 4, "disagree": 0}, "on_each_pair's_order": {"agree": 4, "disagree": 0, "too_close_to_tell": 2}, "mean_difference": 1.32, "mean_absolute_difference_as_percent_of_the_mean_size": 2.3, "mean_absolute_difference_in_changes_between_members_as_percent_of_their_mean_size": 14.2}, "ωB97M-V in C-PCM against ωB97M-V": {"on_each_member's_sign": {"agree": 4, "disagree": 0}, "on_each_pair's_order": {"agree": 5, "disagree": 0, "too_close_to_tell": 1}, "mean_difference": 3.05, "mean_absolute_difference_as_percent_of_the_mean_size": 5.2, "mean_absolute_difference_in_changes_between_members_as_percent_of_their_mean_size": 26.4}, "CCSD(T) against ωB97M-V": {"on_each_member's_sign": {"agree": 2, "disagree": 0}, "on_each_pair's_order": {"agree": 0, "disagree": 1}, "mean_difference": 11.4, "mean_absolute_difference_as_percent_of_the_mean_size": 18.1, "mean_absolute_difference_in_changes_between_members_as_percent_of_their_mean_size": 237.5}}}]}